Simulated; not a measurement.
{"material": "Pm-3n W(110) on F-43m InP(110)", "family": "metals on semiconductors and insulators", "design": {"substrate": "InP", "film": "W Pm-3n", "fit": 1}, "method": "One abrupt interface between two stoichiometric slabs in vacuum, at 0 K, with the film strained to the substrate. Indices are on the axes of each space group's standard setting. Each crystal was relaxed beforehand in r²SCAN+rVV10 in VASP. The learned potential PET-MAD ranked its faces and endings, and with D3 chose the arrangement, and but for magnetic metals and some other magnets set the film's thinning and inner displacements and each slab's far face, which DFT holds as they are. r²SCAN+rVV10 in our DFT code (PAW, 480 eV, dipole correction) relaxed up to 6 Å on each side of the interface, and the same atoms of each slab alone, for up to three pairs of endings. The values are those of the pair with the highest work of separation less the cost of its two cuts, which is the potential's less what the bare slabs gain in DFT. Band edges are those of the unstrained bulk crystals in HSE06, plus any spin–orbit shift from r²SCAN in VASP, lined up by the atoms' potentials in each slab's middle, and followed to the interface along any field there.", "check_against_measurements": {"summary": "The barriers were compared with published measurements on 249 pairs, whatever face was measured and with a pair's two barriers related by its measured gap, and were 0.45 eV off for electrons and 0.53 for holes (root mean square), with the largest misses on wide gaps. Their differences between two substrates under one metal beat predicting none, though for electrons only narrowly without the gaps of over 5 eV, but those between two metals on one substrate didn't: they were 0.44 eV off against 0.38, though 70% of those measured at 0.2 eV or more had the right sign. The works were compared with those of 62 pairs, mostly from liquid drops on ceramics or glass and then raised by 28% (the median by which the solid metals' calculated surface energies exceed their liquids' measured surface tensions), and were 0.76 J/m² too high on average, most of all on nitrides, SiC and diamond, and their differences were worse than predicting none (1.04 against 0.54 J/m²). The dipole is unchecked. Where two metals' barriers were calculated to differ by 0.65 eV or more, the measured difference was typically a third of that, so a ranking of metals is the calculation's, and may not hold in real contacts. The 25 electron barriers that were calculated at 0.6 eV or less, with 1.5 eV or more for holes, were 0.5 eV too low on average. About a fifth of the library was added after this comparison: most of its magnets, ordered alloys and semimetals, every crystal of over 24 atoms, and those with Pr, Nd or a noble gas. Eleven electron barriers with those metals, seven of them Cr's, were then 0.77 eV off, or 0.43 without Cr on BN, which was 2.2 eV too low. Three more were stopped unfinished.", "properties": {"electron barrier": {"bar": "missed, with an error in a change of substrate of 0.63 eV, against a bar of 0.40 and 1.31 for predicting no change", "least_change_taken_as_resolved": "0.65 eV"}, "hole barrier": {"bar": "missed, with an error in a change of substrate of 0.80 eV, against a bar of 0.40 and 1.71 for predicting no change", "least_change_taken_as_resolved": "0.8 eV"}}, "failed": {"a barrier's change between two metals on one substrate": "an error of 0.44 eV, against a bar of 0.40 and 0.38 for predicting no change", "work of separation": "an error in a change of 1.04 J/m², against a bar of 0.45 and 0.54 for predicting no change"}}, "known_limit": "Against measurements of liquid metals on crystals with a gap, this method's works of separation did worse than predicting no change. They are those of ideal, clean faces, and can be many times the measured ones, above all on diamond, SiC and nitrides. Our DFT code often warns that a k-mesh, which is shifted off Γ, lacks the crystal's symmetry. For 107 bulk crystals with that warning, the HSE06 gaps were within 0.1 eV of VASP's. Its effect on the slabs is untested.", "warnings": ["Nothing tests how far the two crystals would react in time, or whether this interface could be grown. Other faces, endings or oxygen contents can give very different values."], "caution": "Some of these results are doubtful; see the notes after them.", "substrate": {"formula": "InP", "space_group": "F-43m", "lattice_lengths_A": [5.886, 5.886, 5.886], "face": "(110)", "cells_in_the_ending": 1, "outer_planes_before_relaxing": "InP, InP at 2.1 Å", "on_the_relaxed_bare_face": "each element's outermost atom lies at a depth of 0.0 Å for P and 0.7 Å for In", "hse06_gap_eV": 1.38, "r2scan_rvv10_gap_without_spin_orbit_coupling_eV": 1.06, "spin_orbit_coupling_included": true, "bare_ionisation_energy_eV": 5.61, "bare_electron_affinity_eV": 4.23}, "film": {"formula": "W", "space_group": "Pm-3n", "lattice_lengths_A": [5.037, 5.037, 5.037], "face": "(110)", "cells_in_the_ending": 1, "outer_planes_before_relaxing": "W, W₂ at 0.9 Å, W₂ at 1.8 Å, W₂ at 2.7 Å (the cut goes through a plane of W₂, and leaves it partly filled, with W)", "note": "The lattice lengths are the unstrained crystal's, and the bare levels the strained film's.", "bare_work_function_eV": 4.14}, "fit": "2 cells of W(110) on 3 of InP(110), with [1-10] along [1-1-2], in 73.5 Å² and 130 atoms; the film is strained by +1.2% and +1.2% in the plane and −0.8% along its normal", "values": {"electron_barrier_eV": 0.64, "hole_barrier_eV": 0.74, "work_of_separation_J_per_m2": 3.26, "shortest_distance_across_A": 2.35, "interface_dipole_eV": -0.73}, "standard_errors": {"work_of_separation_J_per_m2": 0.13, "electron_barrier_eV": 0.13, "hole_barrier_eV": 0.13, "interface_dipole_eV": 0.41, "shortest_distance_across_A": 0.01}, "definitions": {"electron_barrier_eV": "The substrate's conduction edge less the Fermi level.", "hole_barrier_eV": "The Fermi level less the substrate's valence edge.", "work_of_separation_J_per_m2": "The energy to part the interface into two relaxed slabs, with the film still strained.", "shortest_distance_across_A": "The shortest distance between an atom of the substrate and one of the film.", "interface_dipole_eV": "How far joining raises the film's levels against the substrate's, from where a common vacuum level puts them.", "standard_errors": "Rough allowances for tied endings, a field in a slab, charge in r²SCAN's bands or a semimetal's gap on the k-mesh. They aren't statistical, and leave out the method's own error."}, "search": ["the learned potential PET-MAD, with D3's dispersion, relaxed 30 placings of 2 pairs of endings, and has a work of separation of 3.23 J/m² for this one", "InP ends, before relaxing and in one cell of its face, in InP, InP at 2.1 Å", "W ends, before relaxing and in one cell of its face, in W, W₂ at 0.9 Å, W₂ at 1.8 Å, W₂ at 2.7 Å (the cut goes through a plane of W₂, and leaves it partly filled, with W)"], "other_endings": ["in the same DFT with W ending in W₂, W₂ at 0.9 Å, W₂ at 1.8 Å, W₂ at 2.7 Å, which ranks 0.11 J/m² behind: electron barrier 0.39 eV, hole barrier 0.99 eV, dipole +0.10 eV and work of separation 3.00 J/m², with a bare work function of 4.72 eV for W and W–P nearest across (its joined cell's furthest atom, of P, moved 1.76 Å; less sure, for a rearranged joined cell)", "another pair of endings ties with the first, in this ranking or in the potential's alone, so its values could have come first"], "bonding": "shortest distance across 2.35 Å (W–P, the film's atom first); contacts within 1.17 times their covalent radii and 0.7 Å of both atoms' shortest: W–P 17.7 per nm² at 2.35–2.75 Å, W–In 12.2 per nm² at 2.77–3.31 Å", "structure": {"cell_A": [[4.162, 5.886, 0.0], [-8.324, 5.886, 0.0], [0.0, 0.0, 50.4]], "symbols": "In P In P In P In P In P In P In P In P In P In P In P In P In P In P In P In P In P In P In P In P In P In P In P In P In P In P In P In P In P In P In P In P In P W W W W W W W W W W W W W W W W W W W W W W W W W W W W W W W W W W W W W W W W W W W W W W W W W W W W W W W W W W W W W W W W", "substrate_atoms": 66, "positions_from_the_learned_potential_A": [[-4.16, 5.47, 7.95], [-2.08, 10.12, 7.29], [-2.08, 8.82, 9.51], [-4.16, 7.35, 9.61], [-4.16, 5.87, 11.7], [-2.08, 10.27, 11.64], [-2.08, 8.83, 13.75], [-4.16, 7.36, 13.75], [-4.16, 5.89, 15.83], [-2.08, 10.3, 15.83], [-2.08, 8.83, 17.91], [-4.16, 7.36, 17.91], [-4.16, 5.89, 19.99], [-2.08, 10.3, 19.99], [-2.08, 8.83, 22.07], [-4.16, 7.36, 22.07], [-4.15, 5.94, 24.22], [-6.24, 4.43, 24.15], [-2.0, 8.86, 26.28], [-4.07, 7.25, 26.47], [-5.16, 5.07, 28.07], [-2.43, 8.87, 29.67], [-4.16, 11.35, 7.95], [2.08, 4.23, 7.29], [-6.24, 8.82, 9.51], [0.0, 1.47, 9.61], [-4.16, 11.75, 11.7], [2.08, 4.38, 11.64], [2.08, 2.94, 13.75], [0.0, 1.47, 13.75], [0.0, 0.0, 15.83], [2.08, 4.41, 15.83], [2.08, 2.94, 17.91], [0.0, 1.47, 17.91], [0.0, 0.0, 19.99], [2.08, 4.41, 19.99], [2.08, 2.94, 22.07], [0.0, 1.47, 22.07], [-4.19, 11.73, 24.15], [2.07, 4.35, 24.18], [-6.17, 8.62, 26.14], [-0.1, 1.47, 26.23], [-0.49, 0.36, 28.46], [1.92, 4.01, 28.39], [-0.0, 5.47, 7.95], [-2.08, 4.23, 7.29], [-2.08, 2.93, 9.51], [0.0, 7.35, 9.61], [0.0, 5.87, 11.7], [-2.08, 4.38, 11.64], [-2.08, 2.94, 13.75], [-0.0, 7.36, 13.75], [0.0, 5.89, 15.83], [-2.08, 4.41, 15.83], [-2.08, 2.94, 17.91], [-0.0, 7.36, 17.91], [0.0, 5.89, 19.99], [-2.08, 4.41, 19.99], [-2.08, 2.94, 22.07], [-0.0, 7.36, 22.07], [-0.01, 5.83, 24.06], [-2.1, 4.41, 24.17], [-2.01, 3.27, 26.5], [0.15, 7.44, 25.99], [-0.25, 5.67, 27.71], [-3.45, 2.48, 29.06], [1.93, 6.11, 43.11], [0.14, 7.97, 42.43], [-0.61, 2.48, 42.26], [-0.2, 5.28, 41.45], [-2.28, 6.75, 41.44], [-2.82, 3.79, 40.88], [2.4, 6.76, 40.76], [-0.22, 3.06, 39.8], [-0.21, 7.49, 39.81], [-1.81, 5.23, 38.95], [1.35, 5.28, 38.93], [-2.3, 2.33, 38.09], [-4.38, 3.8, 38.09], [-0.74, 6.74, 37.2], [0.29, 3.79, 37.2], [1.85, 6.0, 36.31], [-2.31, 4.53, 36.31], [0.29, 8.2, 35.42], [-0.74, 2.32, 35.42], [-0.23, 5.26, 34.53], [-2.31, 6.72, 34.55], [-2.83, 3.79, 33.67], [2.36, 6.7, 33.69], [-0.2, 3.08, 32.82], [-0.23, 7.45, 32.79], [-1.8, 5.24, 31.87], [1.3, 5.25, 31.83], [-2.26, 2.28, 31.15], [-4.42, 3.77, 31.08], [-0.86, 6.97, 30.19], [0.12, 3.73, 30.13], [-2.3, 4.54, 29.23], [-2.23, 9.05, 43.11], [-4.02, 10.91, 42.43], [-4.77, 5.42, 42.26], [-4.36, 8.22, 41.45], [1.88, 3.81, 41.44], [-6.98, 6.73, 40.88], [-1.76, 9.7, 40.76], [-4.38, 6.0, 39.8], [-4.37, 10.43, 39.81], [-5.97, 8.17, 38.95], [-2.81, 8.23, 38.93], [-6.46, 5.27, 38.09], [-0.21, 0.86, 38.09], [-4.91, 9.68, 37.2], [-3.87, 6.73, 37.2], [-2.31, 8.94, 36.31], [-6.47, 7.47, 36.31], [-3.87, 11.14, 35.42], [-4.91, 5.26, 35.42], [-4.4, 8.2, 34.54], [1.86, 3.79, 34.53], [-6.97, 6.75, 33.67], [-1.79, 9.67, 33.69], [-4.4, 5.98, 32.77], [-4.39, 10.42, 32.8], [-5.93, 8.24, 31.81], [-2.88, 8.15, 31.99], [-6.44, 5.26, 31.04], [-0.17, 0.89, 31.17], [-4.67, 9.77, 30.18], [-3.89, 6.63, 30.15], [-6.29, 7.59, 29.34]], "relaxed_positions_A": [[-4.16, 5.47, 7.95], [-2.08, 10.12, 7.29], [-2.08, 8.82, 9.51], [-4.16, 7.35, 9.61], [-4.16, 5.87, 11.7], [-2.08, 10.27, 11.64], [-2.08, 8.83, 13.75], [-4.16, 7.36, 13.75], [-4.16, 5.89, 15.83], [-2.08, 10.3, 15.83], [-2.08, 8.83, 17.91], [-4.16, 7.36, 17.91], [-4.16, 5.89, 19.99], [-2.08, 10.3, 19.99], [-2.08, 8.83, 22.07], [-4.16, 7.36, 22.07], [-4.16, 5.95, 24.22], [-6.24, 4.41, 24.16], [-1.98, 8.92, 26.37], [-4.09, 7.31, 26.45], [-5.03, 5.17, 28.05], [-2.42, 8.92, 29.66], [-4.16, 11.35, 7.95], [2.08, 4.23, 7.29], [-6.24, 8.82, 9.51], [0.0, 1.47, 9.61], [-4.16, 11.75, 11.7], [2.08, 4.38, 11.64], [2.08, 2.94, 13.75], [0.0, 1.47, 13.75], [0.0, 0.0, 15.83], [2.08, 4.41, 15.83], [2.08, 2.94, 17.91], [0.0, 1.47, 17.91], [0.0, 0.0, 19.99], [2.08, 4.41, 19.99], [2.08, 2.94, 22.07], [0.0, 1.47, 22.07], [-4.18, 11.72, 24.14], [2.05, 4.37, 24.16], [-6.22, 8.62, 26.1], [-0.12, 1.43, 26.23], [-0.37, 0.26, 28.46], [1.94, 3.99, 28.38], [-0.0, 5.47, 7.95], [-2.08, 4.23, 7.29], [-2.08, 2.93, 9.51], [0.0, 7.35, 9.61], [0.0, 5.87, 11.7], [-2.08, 4.38, 11.64], [-2.08, 2.94, 13.75], [0.0, 7.36, 13.75], [0.0, 5.89, 15.83], [-2.08, 4.41, 15.83], [-2.08, 2.94, 17.91], [0.0, 7.36, 17.91], [0.0, 5.89, 19.99], [-2.08, 4.41, 19.99], [-2.08, 2.94, 22.07], [0.0, 7.36, 22.07], [-0.04, 5.84, 24.05], [-2.12, 4.4, 24.18], [-2.05, 3.21, 26.49], [0.11, 7.4, 26.02], [-0.3, 5.66, 27.76], [-3.48, 2.46, 29.08], [1.95, 6.12, 43.16], [0.16, 7.98, 42.47], [-0.59, 2.49, 42.3], [-0.18, 5.29, 41.49], [-2.26, 6.76, 41.49], [-2.8, 3.8, 40.92], [2.42, 6.77, 40.8], [-0.2, 3.07, 39.84], [-0.19, 7.5, 39.86], [-1.79, 5.24, 38.99], [1.37, 5.29, 38.97], [-2.28, 2.34, 38.13], [-4.36, 3.81, 38.13], [-0.73, 6.75, 37.24], [0.31, 3.8, 37.24], [1.87, 6.01, 36.35], [-2.29, 4.54, 36.35], [0.31, 8.21, 35.47], [-0.73, 2.33, 35.47], [-0.21, 5.29, 34.57], [-2.3, 6.74, 34.6], [-2.82, 3.81, 33.7], [2.38, 6.74, 33.71], [-0.2, 3.09, 32.83], [-0.22, 7.46, 32.83], [-1.79, 5.25, 31.91], [1.35, 5.28, 31.86], [-2.22, 2.31, 31.14], [-4.39, 3.79, 31.13], [-0.84, 6.97, 30.25], [0.19, 3.75, 30.15], [-2.29, 4.47, 29.29], [-2.21, 9.06, 43.16], [-4.0, 10.92, 42.47], [-4.76, 5.43, 42.3], [-4.34, 8.23, 41.49], [1.9, 3.82, 41.49], [-6.96, 6.75, 40.92], [-1.75, 9.71, 40.8], [-4.37, 6.01, 39.84], [-4.35, 10.44, 39.86], [-5.95, 8.19, 38.99], [-2.79, 8.24, 38.97], [-6.45, 5.28, 38.13], [-0.2, 0.87, 38.13], [-4.89, 9.69, 37.24], [-3.85, 6.74, 37.24], [-2.29, 8.95, 36.35], [-6.45, 7.48, 36.35], [-3.85, 11.16, 35.47], [-4.89, 5.27, 35.47], [-4.39, 8.22, 34.59], [1.87, 3.82, 34.56], [-6.96, 6.76, 33.69], [-1.78, 9.69, 33.72], [-4.39, 6.0, 32.82], [-4.38, 10.45, 32.82], [-5.92, 8.24, 31.88], [-2.85, 8.19, 32.0], [-6.43, 5.27, 31.05], [-0.14, 0.92, 31.14], [-4.69, 9.74, 30.21], [-3.88, 6.65, 30.21], [-6.25, 7.57, 29.33]], "largest_force_eV_per_A": 0.079}, "notes_on_the_results": {"warnings": ["The joined cell has rearranged, moving an atom of P in InP by 2.5 Å, and another search could end elsewhere.", "The crystals have begun to react or mix, and the values include that. These atoms have lost at least half of their shortest bonds to their own crystal, and are bonded to the other: 1 P of InP (from In to W)."]}, "run_times": ["structure search with the learned potential PET-MAD and D3 (130 atoms): 420 s on 16 vCPUs (AMD EPYC).", "r²SCAN+rVV10 potentials and edges of a bulk crystal in our DFT code (2 atoms): 13 s on 16 vCPUs (Intel Xeon).", "HSE06 band edges of a bulk crystal in our DFT code (2 atoms): 19 s on 16 vCPUs (Intel Xeon).", "r²SCAN+rVV10 relaxation of a slab in our DFT code, 5 runs (64 to 130 atoms): 39 to 397 s each on 16 vCPUs (AMD EPYC).", "r²SCAN+rVV10 single point of a slab in our DFT code, 2 runs (130 atoms): 212 to 231 s each on 60 vCPUs (AMD EPYC).", "r²SCAN+rVV10 single point of a slab in our DFT code, 3 runs (64 to 66 atoms): 64 to 111 s each on 16 vCPUs (AMD EPYC, Intel Xeon)."]}